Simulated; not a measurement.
{"formula": "YP7", "space_group": "P2_1/c", "property": "orbital make-up of the electronic states", "method": {"name": "r²SCAN, with Löwdin's projections of the states", "program": "our DFT code", "known_error": "In our tests on 61 crystals, our DFT code and VASP agreed within 0.05 eV on a centre and 1 point on a share nine times in ten, but another choice of orbitals often changes a share by 10 to 60% of itself, and typically moves a centre by 0.1 eV, or by 0.3 for an early metal's d and 0.7 for a metal's p."}, "notes": ["Our DFT code projects the states on free atoms' orbitals, made orthogonal by Löwdin's method, and our own script averages over energy, so counts and shares are approximate.", "A shell's centre is the mean energy of the middle 80% of its filled states, over all its element's atoms, and its marks are the means around their 10% and 90% points. Its count includes its share of the bonds, so a formally empty shell has one too.", "Energies are from the valence-band top, and states are counted down to −17 eV. A shell may have gaps between its marks, so its centre is a mean and needn't be a level. Weight in a distant band can pull a mark far out, and the centre too.", "The shares of the highest filled and the lowest empty state are means over any states that are degenerate with them. Those within 0.3 eV can differ, since a flatter band nearby can outweigh that state.", "The rest of the states lies in shells that aren't named, such as most elements' outer s, or in no orbital, as between the atoms. Most metals' empty p shells aren't projected on, so their neighbours' counts and shares take in part of that weight.", "The d shell of Y is wide enough to take in part of the neighbours' states, so its weight in the filled states can be too high."], "structure": {"cell": {"a": 6.787, "b": 11.562, "c": 10.046, "beta": 128.75}, "sites": [["Y", "4e", 0.1107, 0.152, 0.2166], ["P", "4e", 0.1653, 0.0131, 0.5052], ["P", "4e", 0.2545, 0.5969, 0.6713], ["P", "4e", 0.2834, 0.72, 0.2503], ["P", "4e", 0.3064, 0.1905, 0.0282], ["P", "4e", 0.3068, 0.0321, 0.9092], ["P", "4e", 0.3066, 0.6619, 0.0494], ["P", "4e", 0.361, 0.1155, 0.738]], "relaxed_in": "r²SCAN", "starting_structure": "a guess, made by putting other elements into another crystal's structure, and relaxing or resizing it with learned potentials"}, "values": {"filled_shells": {"Y 4d": {"electrons_per_atom": 1.9, "centre_eV": -2.78, "lower_mark_eV": -9.2, "upper_mark_eV": -0.8}, "P 3p": {"electrons_per_atom": 3.4, "centre_eV": -4.12, "lower_mark_eV": -10.2, "upper_mark_eV": -1.1}}, "shares_within_0.3_eV_of_the_valence_band_top_percent": {"P 3p": 81, "Y 4d": 7, "the rest": 12}, "shares_within_0.3_eV_of_the_conduction_band_bottom_percent": {"P 3p": 62, "Y 4d": 14, "the rest": 24}, "shares_of_the_highest_filled_state_percent": {"P 3p": 83, "Y 4d": 5, "the rest": 11}, "shares_of_the_lowest_empty_state_percent": {"P 3p": 60, "Y 4d": 17, "the rest": 23}}, "ground_state": {"method": "r²SCAN", "program": "our DFT code", "energy_above_hull_meV_per_atom": 49, "magnetic_order": "none"}, "notes_on_the_results": {"notes": ["The remaining notes are on the crystal's structure and ground state.", "At its size, the gap in r²SCAN is typically 20 to 40% too narrow, by our tests, and can be under half the real one."]}, "run_times": {"this_property": ["Our DFT code, r²SCAN single point with density of states (32 atoms, 60 k-points, 280-point k-mesh for the density of states): 72 s on 16 vCPUs (AMD EPYC)."]}}